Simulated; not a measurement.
{"capacitor": "A film of polar (Pca2₁) ZrO₂ (001), 8 cation planes thick, at the polar bulk's lattice, between Pt(110) electrodes, polarised upwards, with one O moved from the film's outermost layer into the electrode at the bottom face", "model": "It's a periodic stack at 0 K, which starts as one domain with abrupt, coherent interfaces, though the search may move their outermost anions. One slab of the electrode joins the film's top to the next image's bottom, which shorts the capacitor. The cell's area is 80.0 Å², each plane has 6 of the film's cations, and the electrodes are strained onto it. Unless a change is named, the film starts stoichiometric, with each face ending in half of a plane of O, one for each outermost cation. Polarisation is counted from the cubic fluorite's, with every O kept between its two planes of cations.", "method": "Plane-wave PAW DFT in VASP 6.6.1 at 520 eV, with 2 irreducible k-points, Gaussian smearing of 0.15 eV and no spin. For each face the learned potential PET-MAD proposed structures, from a basin-hopping search of the registry and the outermost atoms' places, at one orientation of the electrode. Where it found several low ones, they were ranked by three DFT steps each, in a film of 6 cation planes whose middle was held as in the bulk. The whole stack's atoms and its third cell vector were then relaxed in r²SCAN+rVV10, with PET-MAD proposing the steps. Every other method is a single point on that structure. In that relaxed stack PET-MAD tried 18 anions to take and 24 places for the atom. After three DFT steps its best starts had 0.00 eV and 0.07 eV over the one that was relaxed in r²SCAN+rVV10, as a neutral cell. The defect repeats every 80 Å² (1.3×10¹⁴ cm⁻²), with its nearest image 5.3 Å away. A defect can trade electrons with the electrodes, and a charged one is then a sheet of charge, which can cost more than a dilute one would. No atom enters or leaves the cell. Where atoms took each other's sites, the defect is given where it ended. The emptied site is carried with the cation planes beside it. The bands' shifts are those of the electrostatic potential at the cations. A barrier is the distance from the Fermi level to the film's band edge, extrapolated to its outermost cations along the straight line of the electrostatic potential at its middle's atoms, whose slope is the field. In a polar (001) fluorite that line is fitted with a tail from each face, which falls to 31% a plane, so its field is the one that the middle would have without the faces' distortions. r²SCAN+rVV10's edges are those of a crystal that repeats the film's middle, on a Γ-centred mesh and without spin–orbit coupling. A layer's offset is null where it lacks a fifth or more of the bulk's anions. The outermost layer has the O on both sides of the outermost cations.", "known_errors": "Against measurements of which electrode takes more oxygen from Hf₀.₅Zr₀.₅O₂, three of four pairs are in the right order, which just misses our mark. TiN rightly comes before RuO₂, Mo and Pt, but W wrongly comes after Pt, by 0.3 eV (9%). Faces of nearly the same energy can have very different barriers, and the search can miss a lower one. Between HfO₂, Hf₀.₅Zr₀.₅O₂ and ZrO₂ on one electrode, beyond the usual shift between those films, 30% of the barriers differed by over 0.25 eV (14% of their mean), and the worst by 2.5 eV, which can reverse the change on switching. So such a difference may come from the face that was found, and not from the film or electrode.", "numerical_checks": "The relaxation took 10 DFT points, and left a largest force of 0.011 eV/Å. A single point with spin ended with no moment over 0.05 µB.", "doubts": ["The electrode is strained by up to 5.3%.", "Some of these results are doubtful; see the notes after them."], "the_film's_bulk": {"lattice": "stress-free", "atoms_in_its_cell": 12, "that_cell's_r²SCAN+rVV10_edges_A": [5.269, 5.059, 5.081], "angles_deg": [90.0, 90.0, 90.0], "gaps_eV": {"r²SCAN+rVV10": 4.39, "PBEsol": 3.83, "LDA": 3.79, "RPBE": 3.93, "TASK": 5.1, "HSE06": 5.53}, "the_polar_phase's_r²SCAN+rVV10_polarisation_across_the_film_uC_per_cm2": 54.3, "its_PBEsol_optical_permittivity": 5.43}, "the_electrodes": {"crystal": "fcc Pt", "face": "Pt(110)", "r²SCAN+rVV10_bulk_a_b_c_A": [3.935, 3.935, 3.935], "principal_strains_to_fit_the_film_percent": [-3.6, -5.3], "atomic_planes": 7, "atoms_in_its_first_plane": {"Pt": 8}}, "energy_to_make_it_eV": {"r²SCAN+rVV10": 2.87, "PBEsol": 3.19, "LDA": 3.21, "RPBE": 2.81, "the_methods_agree_in_sign": "yes", "PBEsol_on_a_finer_k-mesh": 3.22}, "without_the_defect": {"outcome": "It stays polar, with 115% of the bulk's polarisation across its middle.", "r²SCAN+rVV10_barriers_at_the_bottom_and_top_eV": {"for_electrons": [2.3, 3.09], "for_holes": [2.1, 1.32]}, "r²SCAN+rVV10_upward_field_MV_per_cm": 4.5}, "r²SCAN+rVV10_surroundings": {"the_emptied_site": {"height_above_the_bottom_cation_plane_A": -1.37, "its_nearest_atoms_before_A": "Pt 2.11; Pt 2.14; Zr 2.18; Zr 2.23; O 2.60; O 2.63; O 2.64; O 2.95", "and_after_A": "Pt 1.71; Pt 2.11; Zr 2.27; Zr 2.31; O 2.43; O 2.60; O 2.68; O 2.94"}, "the_moved_or_added_atom": {"height_above_the_bottom_cation_plane_A": -4.11, "its_nearest_atoms_A": "Pt 1.98; Pt 2.01; Pt 2.09; Pt 2.16", "Bader_charge_e": -0.8, "depth_past_the_electrode's_first_plane_of_metal_A": 1.36}, "electrons_that_the_electrode's_own_atoms_gain_at_the_bottom_and_top_by_Bader": [0.06, -0.01], "cation_planes_from_the_bottom": {"height_A": [0.0, 2.52, 5.06, 7.59, 10.12, 12.64, 15.14, 17.54], "cations'_offset_above_their_layer's_anions_A": [null, 0.32, 0.33, 0.33, 0.34, 0.35, 0.37, null], "that_offset_in_the_bulk_A": [0.29, 0.29, 0.29, 0.29, 0.29, 0.29, 0.29, 0.29], "states_at_the_Fermi_level_per_eV_and_cation": [0.032, 0.0022, 0.00015, 1.2e-05, 1.7e-05, 0.00024, 0.0028, 0.033], "cations'_mean_Bader_charge_e": [2.59, 2.68, 2.68, 2.68, 2.68, 2.68, 2.68, 2.51], "that_offset_without_the_defect_A": [null, 0.32, 0.33, 0.33, 0.34, 0.34, 0.36, null], "the_defect's_shift_of_the_bands_against_the_Fermi_level_eV": [-0.02, -0.05, -0.05, -0.04, -0.04, -0.03, -0.03, -0.02]}}, "r²SCAN+rVV10_structure": {"formula": "O96Zr48Pt56", "cell_A": [[5.269, 0.0, 0.0], [0.0, 15.177, 0.0], [0.843, -2.213, 31.854]], "only_these_atoms_are_printed": "those within 4.5 Å of the defect", "the_emptied_site_x_y_z_A": [1.12, 8.82, -1.37], "atoms_x_y_z_A": "Pt 2.51 5.34 -7.34; Pt 5.14 5.32 -7.33; Pt 3.89 3.32 -5.96; Pt 3.81 7.25 -5.92; Pt 1.16 7.19 -5.90; Pt 1.26 3.44 -5.85; Pt 2.42 9.02 -4.36; Pt 5.06 9.03 -4.35; O 3.50 6.11 -4.11; Pt 1.53 5.40 -4.02; Pt 4.50 4.45 -3.68; Pt 1.27 2.89 -2.96; Pt 3.74 7.41 -2.61; Pt 3.65 10.75 -2.61; Pt 3.89 2.19 -2.55; Pt 1.03 10.56 -2.55; Pt 1.11 7.56 -2.53; O 3.71 8.95 -1.30; O 1.22 3.83 -1.19; O 3.85 3.65 -1.15; Zr 2.49 12.86 -0.06; Zr 5.07 10.09 -0.03; Zr 2.53 7.59 -0.01; Zr 5.17 4.80 0.01; O 0.76 6.63 0.56; O 0.75 11.76 0.61; O 3.40 11.08 0.62; O 3.41 5.94 0.64; O 1.41 9.07 1.03; O 4.05 8.62 1.19; Zr 0.18 7.63 2.45; Zr 2.81 10.03 2.45"}, "notes_on_the_results": {"doubts": ["In the capacitor that it's compared with, the top electrode's plane 1, counted from the film, rearranged, with atoms 0.4 Å (rms) from its crystal's sites.", "Atoms near the defect ended up to 1.2 Å from their sites, so the energy includes their moving, and it may be spread over several sites."]}, "run_times": ["r²SCAN+rVV10 relaxation of the film's bulk crystal in VASP (12 atoms): 608 s on 32 vCPUs (AMD EPYC).", "r²SCAN+rVV10, PBEsol, LDA, RPBE, TASK band edges of the film's bulk crystal in VASP (12 atoms): 92 s on 32 vCPUs (AMD EPYC).", "HSE06 band edges of the film's bulk crystal in VASP (12 atoms): 2,387 s on 32 vCPUs (AMD EPYC).", "r²SCAN+rVV10 Berry phases and PBEsol optical permittivity of the film's bulk crystal in VASP (12 atoms): 736 s on 32 vCPUs (AMD EPYC).", "r²SCAN+rVV10 relaxation of an electrode's bulk crystal in VASP (4 atoms): 309 s on 16 vCPUs (AMD EPYC).", "search for an interface's structure with the learned potential PET-MAD, 2 runs (128 atoms): 667 to 677 s each on 32 vCPUs (Intel Xeon).", "first relaxation of a capacitor with the learned potential PET-MAD, 8 runs (164 to 200 atoms): 19 to 29 s each on 8 vCPUs (AMD EPYC).", "r²SCAN+rVV10 relaxation of a capacitor in VASP, with steps from PET-MAD, 11 runs (164 to 200 atoms): 1,741 to 5,411 s each on 32 vCPUs (AMD EPYC, Intel Xeon).", "search for a defect's site with the learned potential PET-MAD (200 atoms): 374 s on 32 vCPUs (AMD EPYC).", "r²SCAN+rVV10 single point of a capacitor in VASP, with Bader charges by critic2, 2 runs (200 atoms): 2,285 to 2,715 s each on 32 vCPUs (AMD EPYC, Intel Xeon).", "PBEsol, LDA, RPBE single points of a capacitor in VASP, 2 runs (200 atoms): 1,941 to 2,453 s each on 32 vCPUs (AMD EPYC, Intel Xeon).", "PBEsol single point of a capacitor in VASP, 2 runs (200 atoms): 1,599 to 1,873 s each on 32 vCPUs (AMD EPYC).", "r²SCAN+rVV10 single point of a capacitor with spin in VASP, 2 runs (200 atoms): 4,821 to 5,137 s each on 32 vCPUs (AMD EPYC).", "TASK single point of a capacitor in VASP (200 atoms): 1,879 s on 32 vCPUs (AMD EPYC).", "r²SCAN+rVV10 band edges and Berry phase of a crystal that repeats the film's middle in VASP (12 atoms): 104 s on 32 vCPUs (Intel Xeon)."]}